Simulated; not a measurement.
{"formula": "K2H4TeO6", "space_group": "C2/c", "property": "orbital make-up of the electronic states", "method": {"name": "r²SCAN+rVV10, with Löwdin's projections of the states", "program": "our DFT code", "known_error": "In our tests on 61 crystals, our DFT code and VASP agreed within 0.05 eV on a centre and 1 point on a share nine times in ten, but another choice of orbitals often changes a share by 10 to 60% of itself, and typically moves a centre by 0.1 eV, or by 0.3 for an early metal's d and 0.7 for a metal's p."}, "notes": ["Our DFT code projects the states on free atoms' orbitals, made orthogonal by Löwdin's method, and our own script averages over energy, so counts and shares are approximate.", "A shell's centre is the mean energy of the middle 80% of its filled states, over all its element's atoms, and its marks are the means around their 10% and 90% points. Its count includes its share of the bonds, so a formally empty shell has one too.", "What a shell has below the lowest energy that is counted, as in the 2s bands of N, O and F, is left out, so its count can be short.", "Energies are from the valence-band top, and states are counted down to −12 eV, or −17 for K 3p and Te 5s. A shell may have gaps between its marks, so its centre is a mean and needn't be a level. Weight in a distant band can pull a mark far out, and the centre too.", "The shares of the highest filled and the lowest empty state are means over any states that are degenerate with them. Those within 0.3 eV can differ, since a flatter band nearby can outweigh that state.", "These states are calculated without spin–orbit coupling, which would split Te 5p.", "The remaining notes are on the crystal's structure and ground state.", "The gap in r²SCAN+rVV10 is typically 20 to 30% too narrow, by our tests."], "caution": "Some of these results are doubtful; see the notes after them.", "values": {"filled_shells": {"K 3p": {"electrons_per_atom": 6.0, "centre_eV": -11.08, "lower_mark_eV": -11.2, "upper_mark_eV": -10.9}, "H 1s": {"electrons_per_atom": 0.3, "centre_eV": -5.7, "lower_mark_eV": -8.3, "upper_mark_eV": -3.6}, "Te 5s": {"electrons_per_atom": 0.7, "centre_eV": -9.47, "lower_mark_eV": -10.0, "upper_mark_eV": -7.5}, "Te 5p": {"electrons_per_atom": 1.3, "centre_eV": -5.13, "lower_mark_eV": -6.7, "upper_mark_eV": -3.1}, "O 2p": {"electrons_per_atom": 5.1, "centre_eV": -2.28, "lower_mark_eV": -6.1, "upper_mark_eV": -0.3}}, "shares_within_0.3_eV_of_the_valence_band_top_percent": {"O 2p": 98, "the rest": 2}, "shares_within_0.3_eV_of_the_conduction_band_bottom_percent": {"O 2p": 29, "Te 5s": 17, "H 1s": 2, "the rest": 51}, "shares_of_the_highest_filled_state_percent": {"O 2p": 98, "the rest": 1}, "shares_of_the_lowest_empty_state_percent": {"O 2p": 26, "Te 5s": 15, "H 1s": 2, "the rest": 57}}, "structure": {"cell": {"a": 6.507, "b": 11.28, "c": 9.004, "beta": 95.56}, "sites": [["K", "4e", 0, 0.1377, 0.25], ["K", "4e", 0, 0.8024, 0.25], ["H", "8f", 0.0469, 0.3665, 0.0261], ["H", "8f", 0.2252, 0.4533, 0.4792], ["Te", "4e", 0, 0.4798, 0.25], ["O", "8f", 0.1054, 0.3495, 0.1303], ["O", "8f", 0.1114, 0.4075, 0.6278], ["O", "8f", 0.2357, 0.0317, 0.6239]], "relaxed_in": "r²SCAN+rVV10", "starting_structure": "a guess, made by putting other elements into another crystal's structure, and relaxing or resizing it with learned potentials"}, "ground_state": {"method": "r²SCAN+rVV10", "program": "our DFT code", "energy_above_hull_meV_per_atom": 0, "magnetic_order": "none"}, "notes_on_the_results": {"notes": ["The highest energy at which K 3p holds most of the states is −10.90 eV, and the next band begins 0.85 eV above that.", "The rest of the states lies in shells that aren't named, such as most elements' outer s, or in no orbital, as between the atoms. At the conduction-band bottom it is so large that the named shells are a poor description. Most metals' empty p shells aren't projected on, so their neighbours' counts and shares take in part of that weight."]}, "run_times": {"this_property": ["Our DFT code, r²SCAN+rVV10 single point with density of states (26 atoms, 75 k-points, 700-point k-mesh for the density of states): 36 s on 16 vCPUs (AMD EPYC)."]}}